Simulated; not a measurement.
{"material": "P6₃/mmc Ta₃AlC₂(0001) on R3m MoS₂(0001)", "family": "metals on semiconductors and insulators", "design": {"substrate": "MoS2 R3m", "film": "Ta3AlC2", "fit": 1}, "method": "One abrupt interface between two stoichiometric slabs in vacuum, at 0 K, with the film strained to the substrate. Indices are on the axes of each space group's standard setting. Each crystal was relaxed beforehand in r²SCAN+rVV10 in VASP. The learned potential PET-MAD ranked its faces and endings, and with D3 chose the arrangement, and but for magnetic metals and some other magnets set the film's thinning and inner displacements and each slab's far face, which DFT holds as they are. r²SCAN+rVV10 in our DFT code (PAW, 480 eV, dipole correction) relaxed up to 6 Å on each side of the interface, and the same atoms of each slab alone, for up to three pairs of endings. The values are those of the pair with the highest work of separation less the cost of its two cuts, which is the potential's less what the bare slabs gain in DFT. Band edges are those of the unstrained bulk crystals in HSE06, plus any spin–orbit shift from r²SCAN in VASP, lined up by the atoms' potentials in each slab's middle, and followed to the interface along any field there.", "check_against_measurements": {"summary": "The barriers were compared with published measurements on 249 pairs, whatever face was measured and with a pair's two barriers related by its measured gap, and were 0.45 eV off for electrons and 0.53 for holes (root mean square), with the largest misses on wide gaps. Their differences between two substrates under one metal beat predicting none, though for electrons only narrowly without the gaps of over 5 eV, but those between two metals on one substrate didn't: they were 0.44 eV off against 0.38, though 70% of those measured at 0.2 eV or more had the right sign. The works were compared with those of 62 pairs, mostly from liquid drops on ceramics or glass and then raised by 28% (the median by which the solid metals' calculated surface energies exceed their liquids' measured surface tensions), and were 0.76 J/m² too high on average, most of all on nitrides, SiC and diamond, and their differences were worse than predicting none (1.04 against 0.54 J/m²). The dipole is unchecked. Where two metals' barriers were calculated to differ by 0.65 eV or more, the measured difference was typically a third of that, so a ranking of metals is the calculation's, and may not hold in real contacts. The 25 electron barriers that were calculated at 0.6 eV or less, with 1.5 eV or more for holes, were 0.5 eV too low on average. About a fifth of the library was added after this comparison: most of its magnets, ordered alloys and semimetals, every crystal of over 24 atoms, and those with Pr, Nd or a noble gas. Eleven electron barriers with those metals, seven of them Cr's, were then 0.77 eV off, or 0.43 without Cr on BN, which was 2.2 eV too low. Three more were stopped unfinished.", "properties": {"electron barrier": {"bar": "missed, with an error in a change of substrate of 0.63 eV, against a bar of 0.40 and 1.31 for predicting no change", "least_change_taken_as_resolved": "0.65 eV"}, "hole barrier": {"bar": "missed, with an error in a change of substrate of 0.80 eV, against a bar of 0.40 and 1.71 for predicting no change", "least_change_taken_as_resolved": "0.8 eV"}}, "failed": {"a barrier's change between two metals on one substrate": "an error of 0.44 eV, against a bar of 0.40 and 0.38 for predicting no change", "work of separation": "an error in a change of 1.04 J/m², against a bar of 0.45 and 0.54 for predicting no change"}}, "known_limit": "Against measurements of liquid metals on crystals with a gap, this method's works of separation did worse than predicting no change. They are those of ideal, clean faces, and can be many times the measured ones, above all on diamond, SiC and nitrides. Our DFT code often warns that a k-mesh, which is shifted off Γ, lacks the crystal's symmetry. For 107 bulk crystals with that warning, the HSE06 gaps were within 0.1 eV of VASP's. Its effect on the slabs is untested.", "warnings": ["Nothing tests how far the two crystals would react in time, or whether this interface could be grown. Other faces, endings or oxygen contents can give very different values."], "substrate": {"formula": "MoS2", "space_group": "R3m", "lattice_lengths_A": [3.178, 3.178, 18.608], "face": "(0001)", "cells_in_the_ending": 1, "outer_planes_before_relaxing": "S, Mo at 1.6 Å", "on_the_relaxed_bare_face": "each element's outermost atom lies at a depth of 0.0 Å for S and 1.6 Å for Mo", "hse06_gap_eV": 1.41, "r2scan_rvv10_gap_without_spin_orbit_coupling_eV": 1.02, "spin_orbit_coupling_included": true, "bare_ionisation_energy_eV": 5.74, "bare_electron_affinity_eV": 4.33}, "film": {"formula": "Ta3AlC2", "space_group": "P6_3/mmc", "lattice_lengths_A": [3.081, 3.081, 19.154], "face": "(0001)", "cells_in_the_ending": 1, "outer_planes_before_relaxing": "Ta, C at 1.3 Å, Ta at 2.6 Å", "on_the_relaxed_bare_face": "each element's outermost atom lies at a depth of 0.0 Å for Ta, 1.1 Å for C and 7.1 Å for Al", "note": "The lattice lengths are the unstrained crystal's, and the bare levels the strained film's.", "bare_work_function_eV": 5.02}, "fit": "1 cell of Ta₃AlC₂(0001) on 1 of MoS₂(0001), with [2-1-10] along [1-210], in 8.7 Å² and 24 atoms; the film is strained by +3.1% and +3.1% in the plane and −2.9% along its normal", "values": {"electron_barrier_eV": 0.51, "hole_barrier_eV": 0.9, "work_of_separation_J_per_m2": 2.32, "shortest_distance_across_A": 2.49, "interface_dipole_eV": 0.18}, "standard_errors": {}, "definitions": {"electron_barrier_eV": "The substrate's conduction edge less the Fermi level.", "hole_barrier_eV": "The Fermi level less the substrate's valence edge.", "work_of_separation_J_per_m2": "The energy to part the interface into two relaxed slabs, with the film still strained.", "shortest_distance_across_A": "The shortest distance between an atom of the substrate and one of the film.", "interface_dipole_eV": "How far joining raises the film's levels against the substrate's, from where a common vacuum level puts them."}, "search": ["the learned potential PET-MAD, with D3's dispersion, relaxed 32 placings of 2 pairs of endings, and has a work of separation of 2.56 J/m² for this one", "MoS₂ ends, before relaxing and in one cell of its face, in S, Mo at 1.6 Å", "Ta₃AlC₂ ends, before relaxing and in one cell of its face, in Ta, C at 1.3 Å, Ta at 2.6 Å"], "other_endings": ["in the same DFT with Ta₃AlC₂ ending in Al, Ta at 2.2 Å, which ranks 1.04 J/m² behind: electron barrier 0.52 eV, hole barrier 0.89 eV, dipole −0.60 eV and work of separation 1.31 J/m², with a bare work function of 4.25 eV for Ta₃AlC₂ and Al–S nearest across (its joined cell's furthest atom, of Mo, moved 0.11 Å)"], "bonding": "shortest distance across 2.49 Å (Ta–S, the film's atom first); contacts within 1.17 times their covalent radii and 0.7 Å of both atoms' shortest: Ta–S 11.4 per nm² at 2.49 Å", "structure": {"cell_A": [[3.178, 0.0, 0.0], [-1.589, 2.752, 0.0], [0.0, 0.0, 53.76]], "symbols": "S Mo S S Mo S S Mo S S Mo S Al Ta C Ta C Ta Al Ta C Ta C Ta", "substrate_atoms": 12, "positions_from_the_learned_potential_A": [[1.59, 0.93, 6.7], [-0.0, 0.01, 8.26], [1.59, 0.93, 9.81], [-0.0, 0.0, 12.85], [-0.0, 1.83, 14.4], [0.0, 0.0, 15.96], [-0.0, 1.83, 19.05], [1.59, 0.92, 20.6], [0.0, 1.83, 22.16], [1.58, 0.92, 25.13], [1.58, 2.75, 26.68], [1.58, 0.92, 28.27], [-0.0, 1.82, 47.06], [1.58, 0.91, 44.91], [1.58, 2.75, 43.72], [-0.01, 1.83, 42.44], [1.58, 0.91, 41.15], [1.58, 2.75, 39.97], [-0.01, 1.83, 37.79], [1.58, 2.75, 35.61], [1.58, 0.91, 34.44], [-0.0, 1.83, 33.15], [1.58, 2.75, 31.86], [1.58, 0.92, 30.71]], "relaxed_positions_A": [[1.59, 0.93, 6.7], [-0.0, 0.01, 8.26], [1.59, 0.93, 9.81], [0.0, 0.0, 12.85], [0.0, 1.83, 14.4], [0.0, 0.0, 15.96], [0.0, 1.83, 19.05], [1.59, 0.92, 20.6], [0.0, 1.83, 22.16], [1.58, 0.91, 25.14], [1.58, 2.75, 26.68], [1.58, 0.91, 28.28], [0.02, 1.81, 47.15], [1.6, 0.9, 45.0], [1.6, 2.73, 43.82], [0.02, 1.82, 42.53], [1.61, 0.9, 41.25], [1.61, 2.73, 40.06], [0.02, 1.82, 37.88], [1.61, 2.73, 35.7], [1.58, 0.91, 34.52], [-0.01, 1.83, 33.21], [1.58, 2.75, 31.91], [1.57, 0.92, 30.77]], "largest_force_eV_per_A": 0.075}, "run_times": ["structure search with the learned potential PET-MAD and D3 (24 atoms): 92 s on 16 vCPUs (AMD EPYC).", "r²SCAN+rVV10 potentials and edges of a bulk crystal in our DFT code (3 atoms): 9 s on 16 vCPUs (AMD EPYC).", "HSE06 band edges of a bulk crystal in our DFT code (3 atoms): 17 s on 16 vCPUs (AMD EPYC).", "r²SCAN+rVV10 relaxation of a slab in our DFT code, 5 runs (12 to 24 atoms): 17 to 76 s each on 16 vCPUs (AMD EPYC, Intel Xeon).", "r²SCAN+rVV10 single point of a slab in our DFT code, 5 runs (12 to 24 atoms): 12 to 55 s each on 16 vCPUs (AMD EPYC)."]}